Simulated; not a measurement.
{"series": "On bare MgO(100), HL hands one L to one Mg atom, while the rest of it bonds to an O atom", "what_changes": "the ligand L", "about": "These values are gathered from the members' own records, and the series may have further members that aren't given here. A pair of members is compared in the methods that have both. The methods disagree on it if two put it in opposite orders, each by more than any stated margin, and it's otherwise too close to tell if one is within that margin. Signs are counted likewise. A percentage is null where the mean size is within the margin. Agreement between methods doesn't show that they're right.", "quantities": [{"quantity": "the largest rise on the whole way from the reactants to the products, any desorption included, in eV", "methods_and_checks": ["A model of a step in thermal atomic layer etching. Materials and reagents are varied systematically, so this pair needn't be a known or workable etch. A star marks what is bound to the surface. Each gas is the one written molecule, though some would condense or form dimers, as those of Al and Ga do strongly. Plane-wave PAW DFT on slabs in the DFT code, with no zero-point terms. A learned potential proposed the structures, r²SCAN+rVV10 converged them, and any other method is a single point on those. This sort of step hasn't been checked against measurements on surfaces. RPBE has no dispersion term, so can put a state that dispersion binds, as it does a large adsorbed molecule, far too high. The methods' agreement is therefore also counted without it. A search with twice the effort and another seed led DFT to a highest saddle or a product over 0.1 eV lower in 8 of 28 repeated cases (by up to 1.19 eV), and to another sort of outcome in 3. On bare oxides alone, it found a lower one in 4 of 7."], "members": [{"member": "acac", "note": "O* + Hacac → O–H* + acac*. acac is acetylacetonate. H goes to a bridging O of the same Mg atom. A path with no barrier was found. The rise from the adsorbed complex is unknown."}, {"member": "acnac", "note": "O* + Hacnac → O–H* + acnac*. acnac is 4-iminopent-2-en-2-olate. H goes to a bridging O of the same Mg atom. The ligand lands beside the reacting atom.", "r²SCAN+rVV10": 0.36, "HSE06-D3(BJ)": 0.35, "rev-vdW-DF2": 0.37, "RPBE": 0.46, "ωB97M-V": 0.49}, {"member": "hfac", "note": "O* + Hhfac → O–H* + hfac*. hfac is hexafluoroacetylacetonate. H goes to a bridging O of the same Mg atom. No saddle was found on its path.", "r²SCAN+rVV10": 0.0}, {"member": "tfac", "note": "O* + Htfac → O–H* + tfac*. tfac is trifluoroacetylacetonate. H goes to a bridging O of the same Mg atom. A path with no barrier was found. The rise from the adsorbed complex is unknown."}]}, {"quantity": "the adsorption energy, in eV", "methods_and_checks": ["A model of a step in thermal atomic layer etching. Materials and reagents are varied systematically, so this pair needn't be a known or workable etch. A star marks what is bound to the surface. Each gas is the one written molecule, though some would condense or form dimers, as those of Al and Ga do strongly. Plane-wave PAW DFT on slabs in the DFT code, with no zero-point terms. A learned potential proposed the structures, r²SCAN+rVV10 converged them, and any other method is a single point on those. This sort of step hasn't been checked against measurements on surfaces. RPBE has no dispersion term, so can put a state that dispersion binds, as it does a large adsorbed molecule, far too high. The methods' agreement is therefore also counted without it. A search with twice the effort and another seed led DFT to a highest saddle or a product over 0.1 eV lower in 8 of 28 repeated cases (by up to 1.19 eV), and to another sort of outcome in 3. On bare oxides alone, it found a lower one in 4 of 7."], "members": [{"member": "acac", "note": "O* + Hacac → O–H* + acac*. acac is acetylacetonate.", "r²SCAN+rVV10": -0.96, "HSE06-D3(BJ)": -1.07, "rev-vdW-DF2": -0.75, "RPBE": 0.22, "ωB97M-V": -0.97}, {"member": "acnac", "note": "O* + Hacnac → O–H* + acnac*. acnac is 4-iminopent-2-en-2-olate. The ligand lands beside the reacting atom.", "r²SCAN+rVV10": -1.15, "HSE06-D3(BJ)": -1.29, "rev-vdW-DF2": -0.93, "RPBE": 0.07, "ωB97M-V": -1.16}, {"member": "tfac", "note": "O* + Htfac → O–H* + tfac*. tfac is trifluoroacetylacetonate.", "r²SCAN+rVV10": -0.93, "HSE06-D3(BJ)": -1.0, "rev-vdW-DF2": -0.69, "RPBE": 0.32, "ωB97M-V": -0.96}], "agreement": {"margin": 0.03, "all methods but RPBE": {"on_each_member's_sign": {"agree": 3, "disagree": 0}, "on_each_pair's_order": {"agree": 2, "disagree": 0, "too_close_to_tell": 1}}, "all methods": {"on_each_member's_sign": {"agree": 0, "disagree": 3}, "on_each_pair's_order": {"agree": 2, "disagree": 0, "too_close_to_tell": 1}}, "HSE06-D3(BJ) against r²SCAN+rVV10": {"on_each_member's_sign": {"agree": 3, "disagree": 0}, "on_each_pair's_order": {"agree": 2, "disagree": 0, "too_close_to_tell": 1}, "mean_difference": -0.107, "mean_absolute_difference_as_percent_of_the_mean_size": 10.5, "mean_absolute_difference_in_changes_between_members_as_percent_of_their_mean_size": 31.8}, "rev-vdW-DF2 against r²SCAN+rVV10": {"on_each_member's_sign": {"agree": 3, "disagree": 0}, "on_each_pair's_order": {"agree": 2, "disagree": 0, "too_close_to_tell": 1}, "mean_difference": 0.223, "mean_absolute_difference_as_percent_of_the_mean_size": 22.0, "mean_absolute_difference_in_changes_between_members_as_percent_of_their_mean_size": 13.6}, "ωB97M-V against r²SCAN+rVV10": {"on_each_member's_sign": {"agree": 3, "disagree": 0}, "on_each_pair's_order": {"agree": 2, "disagree": 0, "too_close_to_tell": 1}, "mean_difference": -0.0167, "mean_absolute_difference_as_percent_of_the_mean_size": 1.6, "mean_absolute_difference_in_changes_between_members_as_percent_of_their_mean_size": 9.1}, "RPBE against r²SCAN+rVV10": {"on_each_member's_sign": {"agree": 0, "disagree": 3}, "on_each_pair's_order": {"agree": 2, "disagree": 0, "too_close_to_tell": 1}, "mean_difference": 1.22, "mean_absolute_difference_as_percent_of_the_mean_size": 120.1, "mean_absolute_difference_in_changes_between_members_as_percent_of_their_mean_size": 31.8}}}, {"quantity": "the reaction energy, in eV", "methods_and_checks": ["A model of a step in thermal atomic layer etching. Materials and reagents are varied systematically, so this pair needn't be a known or workable etch. A star marks what is bound to the surface. Each gas is the one written molecule, though some would condense or form dimers, as those of Al and Ga do strongly. Plane-wave PAW DFT on slabs in the DFT code, with no zero-point terms. A learned potential proposed the structures, r²SCAN+rVV10 converged them, and any other method is a single point on those. This sort of step hasn't been checked against measurements on surfaces. RPBE has no dispersion term, so can put a state that dispersion binds, as it does a large adsorbed molecule, far too high. The methods' agreement is therefore also counted without it. A search with twice the effort and another seed led DFT to a highest saddle or a product over 0.1 eV lower in 8 of 28 repeated cases (by up to 1.19 eV), and to another sort of outcome in 3. On bare oxides alone, it found a lower one in 4 of 7."], "members": [{"member": "acac", "note": "O* + Hacac → O–H* + acac*. acac is acetylacetonate.", "r²SCAN+rVV10": -1.43, "HSE06-D3(BJ)": -1.56, "rev-vdW-DF2": -1.09, "RPBE": -0.05, "ωB97M-V": -1.46}, {"member": "acnac", "note": "O* + Hacnac → O–H* + acnac*. acnac is 4-iminopent-2-en-2-olate. The surface after is in the lowest form that was found with the ligand on that atom, and not the path's own. The surface's own O may have changed sites or bonds in it.", "r²SCAN+rVV10": -1.0, "rev-vdW-DF2": -0.72, "RPBE": 0.16, "HSE06-D3(BJ)": -1.16, "ωB97M-V": -1.01}, {"member": "hfac", "note": "O* + Hhfac → O–H* + hfac*. hfac is hexafluoroacetylacetonate.", "r²SCAN+rVV10": -2.2, "HSE06-D3(BJ)": -2.12, "rev-vdW-DF2": -1.67, "RPBE": -0.19, "ωB97M-V": -2.17}, {"member": "tfac", "note": "O* + Htfac → O–H* + tfac*. tfac is trifluoroacetylacetonate.", "r²SCAN+rVV10": -1.79, "HSE06-D3(BJ)": -1.82, "rev-vdW-DF2": -1.35, "RPBE": -0.06, "ωB97M-V": -1.81}], "agreement": {"margin": 0.03, "all methods but RPBE": {"on_each_member's_sign": {"agree": 4, "disagree": 0}, "on_each_pair's_order": {"agree": 6, "disagree": 0}}, "all methods": {"on_each_member's_sign": {"agree": 3, "disagree": 1}, "on_each_pair's_order": {"agree": 5, "disagree": 0, "too_close_to_tell": 1}}, "HSE06-D3(BJ) against r²SCAN+rVV10": {"on_each_member's_sign": {"agree": 4, "disagree": 0}, "on_each_pair's_order": {"agree": 6, "disagree": 0}, "mean_difference": -0.06, "mean_absolute_difference_as_percent_of_the_mean_size": 6.2, "mean_absolute_difference_in_changes_between_members_as_percent_of_their_mean_size": 20.7}, "rev-vdW-DF2 against r²SCAN+rVV10": {"on_each_member's_sign": {"agree": 4, "disagree": 0}, "on_each_pair's_order": {"agree": 6, "disagree": 0}, "mean_difference": 0.398, "mean_absolute_difference_as_percent_of_the_mean_size": 24.8, "mean_absolute_difference_in_changes_between_members_as_percent_of_their_mean_size": 21.5}, "ωB97M-V against r²SCAN+rVV10": {"on_each_member's_sign": {"agree": 4, "disagree": 0}, "on_each_pair's_order": {"agree": 6, "disagree": 0}, "mean_difference": -0.0075, "mean_absolute_difference_as_percent_of_the_mean_size": 1.4, "mean_absolute_difference_in_changes_between_members_as_percent_of_their_mean_size": 4.8}, "RPBE against r²SCAN+rVV10": {"on_each_member's_sign": {"agree": 3, "disagree": 1}, "on_each_pair's_order": {"agree": 5, "disagree": 0, "too_close_to_tell": 1}, "mean_difference": 1.57, "mean_absolute_difference_as_percent_of_the_mean_size": 97.8, "mean_absolute_difference_in_changes_between_members_as_percent_of_their_mean_size": 73.2}}}]}